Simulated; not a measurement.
{"what": "the In 3d XPS line, atom by atom", "series": ["the In 3d line in this stack, by the atom's bonds and depth, with typical atoms of the commonest and the most unlike bondings", "the core lines of amorphous Al₂O₃ on amorphous InGaZnO₄ and of stacks made from the same glass, by the channel's share of In among In and Ga"], "stack": "amorphous Al₂O₃ on amorphous In₃GaZn₂O₈", "model": "The clean cell has 270 atoms and is 11.0 × 11.0 Å in the plane. It repeats 15 Å of amorphous In₃GaZn₂O₈ and 12 Å of amorphous Al₂O₃, with no vacuum. The periodic stack has 15 Å of amorphous In₃GaZn₂O₈ and 12 Å of amorphous Al₂O₃, with two abrupt interfaces and no hydrogen. Both glasses were melted and quenched together, with walls to keep their cations from mixing, on the learned potential NEP89, and then annealed on the learned potential PET-MAD, while a restraint kept the layers from polarising along the normal. This one was chosen from 8 that r²SCAN relaxed, by their energies, gaps, built-in fields and odd coordinations. It was quenched as InGaZnO₄, and In then replaced half of the Ga, evenly in depth and on the sites with more neighbours. r²SCAN aged it by keeping whichever of 882 local disturbances lowered it, and relaxed its atoms and its period at a fixed area. The glass rearranged on that replacement, with atoms moving by up to 2.1 Å, so a site may have other neighbours than in the InGaZnO₄ stack. It is one model of many possible local structures.", "method": "XPS binding energies by ΔSCF in VASP 6.6.1, with plane waves to 420 eV and PAW potentials, in the screened hybrid HSE06, the meta-GGA r²SCAN and the GGA PBEsol, each self-consistent. A binding energy is the total energy with one core electron taken from one atom, less the ground state's, with the atoms held. The valence electrons relax about the hole. The hole is spherical and has no spin, and the other core electrons are frozen, so there are no multiplets, spin–orbit splittings, satellites or widths. The structures were relaxed beforehand in our DFT code's HSE06. The runs have the one k-point (¼, ¼, ¼). The electron leaves the cell, and the hole's periodic images are removed by this study's own solution of Komsa and Pasquarello's model, with the layers' calculated optical permittivities. That leaves a lone hole at its nearest interface, with the thick layer on each side going on for ever, and with any layer of under 8.5 Å between them as it is. No layer has free carriers. The PAW files are Al_GW, Ga_d, In_d, O and Zn. VASP's warning from BRMIX comes once, as a charged cell's run starts from neutral atoms' densities, and is harmless there. Where mixing didn't settle, a run went on by direct minimisation, and any error from FEXCP is that first try's.", "known_errors": "Against measurements, this study's HSE06 values (r²SCAN's at metals) were off on average by 0.32 eV (28.4%) in 55 shifts of atoms at interfaces or defects (with the right sign in 50 of the 51 of 0.3 eV or more), 0.33 eV (12.1%) in 16 shifts between layers (with the right sign in 16 of the 16 of 0.3 eV or more) and 0.42 eV (42% of a typical shift of 1 eV) in 38 lines counted from another element's or from a metal's Fermi level. Our marks are 25% with nine right signs in ten for each of the first two groups, and 0.5 eV for the third. By those, the first misses. Without GeO₂'s values, whose miss led us to change Ge's PAW file, the first group was 0.29 eV (26.6%) off, and the first misses. 49 more measured values have no calculated one. A measured peak's assignment to a bonding is itself often inferred, and some were measured on another shell, as Ga's and Ge's 3d. Of the shifts in the first two groups, In's 2 were 0.20 eV (41%) off, too small. As a test of the frozen core, HSE06's shifts between gas molecules were set against all-electron ΔSCF in PySCF: In 3d was, in one shift, within 0.01 eV (1%). In r²SCAN, a cell of twice the area moved six shifts in three clean stacks by up to 0.04 eV (4% of a shift of 1 eV), and a 4 × 4 mesh of k-points by up to 0.01. A shift between two layers includes this model's interface dipole. Its error can only be judged from the band offsets, which have the functional's own error too.", "conventions": "A shift is positive where the binding energy is higher, and counts from a layer's mean line in the clean stack: In 3d from that of the amorphous In₃GaZn₂O₈. A mean line is that of the layer's regular inner atoms, with their mean initial state and the mean screening of up to three of them. A shift's initial-state part is that of the core's Kohn–Sham level in the ground state, and its final-state part is the rest, which comes from how the hole is screened. Where both layers have an element, each atom's shift counts from the layer in which it lies. No shift between the two layers is given, since this model's interface dipole is probably far from a real stack's. Each binding energy is calculated as a difference from the same line in a gas. A shift uses no measured value. The valence edge of amorphous In₃GaZn₂O₈ is its bulk's, at the layer's middle in the clean stack, in each functional's own bands, and a crystal's includes spin–orbit coupling. Its distance from this cell's last filled level is our DFT code's, with r²SCAN's for PBEsol. A measurement from the Fermi level is higher by that level's height over the edge. An IAO charge is an atom's charge in our DFT code's intrinsic atomic orbitals, in HSE06, without the hole. Atoms keep their numbers in the clean stack. A depth counts from the plane that divides two layers, which an interface's own atoms can lie on either side of. Interface 1 is amorphous In₃GaZn₂O₈ under amorphous Al₂O₃. Interface 2 is amorphous In₃GaZn₂O₈ over amorphous Al₂O₃.", "mean_lines": [{"line": "In 3d", "layer": "amorphous In₃GaZn₂O₈", "inner_atoms": 18, "of_which_a_hole_counts_in_the_mean": 3, "shift_eV": "the zero", "In 3d binding energy from the valence edge of amorphous In₃GaZn₂O₈, less that of gaseous InCl₃ from the vacuum, eV": {"HSE06": -11.09, "r²SCAN": -10.31, "PBEsol": -10.1}, "standard_deviation_of_their_initial_state_shifts_in_PBEsol_eV": 0.25, "slope_of_the_layer's_initial_state_shifts_along_z_in_PBEsol_eV_per_nm": 0.07, "part of the line that is screening by the other layers, in the continuum model, eV": 0.03}], "atoms_with_a_hole": [{"atom": "In29", "place": "6.6 Å into the amorphous In₃GaZn₂O₈ from interface 1", "bonds_angstrom": {"O261": 2.118, "O64": 2.14, "O110": 2.146, "O263": 2.213, "O245": 2.221, "O104": 2.279}, "iao_charge": 1.17, "In 3d shift, eV": {"HSE06": -0.36, "r²SCAN": -0.33, "PBEsol": -0.31}, "parts_of_PBEsol's_shift_eV": {"initial_state": -0.33, "final_state": 0.02}}, {"atom": "In39", "place": "4.4 Å into the amorphous In₃GaZn₂O₈ from interface 1", "bonds_angstrom": {"O218": 2.026, "O261": 2.059, "O102": 2.132, "O70": 2.169}, "iao_charge": 1.26, "In 3d shift, eV": {"HSE06": 0.65, "r²SCAN": 0.59, "PBEsol": 0.54}, "parts_of_PBEsol's_shift_eV": {"initial_state": 0.54, "final_state": 0.0}}, {"atom": "In40", "place": "2.8 Å into the amorphous In₃GaZn₂O₈ from interface 1", "bonds_angstrom": {"O130": 2.139, "O246": 2.156, "O78": 2.175, "O90": 2.179, "O103": 2.199, "O105": 2.242}, "iao_charge": 1.28, "In 3d shift, eV": {"HSE06": -0.18, "r²SCAN": -0.17, "PBEsol": -0.14}, "parts_of_PBEsol's_shift_eV": {"initial_state": -0.28, "final_state": 0.14}}, {"atom": "In31", "place": "2.7 Å into the amorphous In₃GaZn₂O₈ from interface 1", "bonds_angstrom": {"O130": 2.001, "O70": 2.049, "O112": 2.149, "O117": 2.267, "O206": 2.344}, "iao_charge": 1.25, "In 3d shift, eV": {"HSE06": -0.04, "r²SCAN": -0.04, "PBEsol": -0.02}, "parts_of_PBEsol's_shift_eV": {"initial_state": -0.1, "final_state": 0.08}}, {"atom": "In25", "place": "0.6 Å into the amorphous Al₂O₃ from interface 1", "bonds_angstrom": {"O106": 2.096, "O117": 2.123, "O229": 2.161, "O122": 2.163, "O225": 2.196}, "iao_charge": 1.31, "In 3d shift, eV": {"HSE06": 0.39, "r²SCAN": 0.39, "PBEsol": 0.39}, "parts_of_PBEsol's_shift_eV": {"initial_state": 0.13, "final_state": 0.26}}, {"atom": "In27", "place": "0.7 Å into the amorphous In₃GaZn₂O₈ from interface 2", "bonds_angstrom": {"O257": 2.096, "O118": 2.127, "O69": 2.149, "O198": 2.233, "O116": 2.249}, "iao_charge": 1.23, "In 3d shift, eV": {"HSE06": 0.66, "r²SCAN": 0.64, "PBEsol": 0.59}, "parts_of_PBEsol's_shift_eV": {"initial_state": 0.48, "final_state": 0.11}}, {"atom": "In32", "place": "1.1 Å into the amorphous In₃GaZn₂O₈ from interface 2", "bonds_angstrom": {"O256": 2.112, "O135": 2.142, "O209": 2.146, "O80": 2.167, "O257": 2.303, "O109": 2.308}, "iao_charge": 1.23, "In 3d shift, eV": {"HSE06": 0.26, "r²SCAN": 0.27, "PBEsol": 0.26}, "parts_of_PBEsol's_shift_eV": {"initial_state": 0.11, "final_state": 0.15}}, {"atom": "In23", "place": "6.2 Å into the amorphous In₃GaZn₂O₈ from interface 2", "bonds_angstrom": {"O227": 2.009, "O95": 2.082, "O140": 2.109, "O258": 2.284, "O232": 2.303}, "iao_charge": 1.18, "In 3d shift, eV": {"HSE06": 0.21, "r²SCAN": 0.2, "PBEsol": 0.19}, "parts_of_PBEsol's_shift_eV": {"initial_state": 0.22, "final_state": -0.03}}, {"atom": "In21", "place": "6.8 Å into the amorphous In₃GaZn₂O₈ from interface 2", "bonds_angstrom": {"O110": 2.073, "O203": 2.157, "O265": 2.193, "O237": 2.198, "O67": 2.255, "O72": 2.462}, "iao_charge": 1.2, "In 3d shift, eV": {"HSE06": -0.01, "r²SCAN": -0.01, "PBEsol": -0.02}, "parts_of_PBEsol's_shift_eV": {"initial_state": -0.03, "final_state": 0.01}}], "agreement_of_the_functionals_on_those_shifts": {"margin": 0.1, "all methods": {"on_each_atom's_sign": {"agree": 7, "disagree": 0, "too_close_to_tell": 2}, "on_each_pair's_order": {"agree": 33, "disagree": 0, "too_close_to_tell": 3}}, "r²SCAN against HSE06": {"on_each_atom's_sign": {"agree": 7, "disagree": 0, "too_close_to_tell": 2}, "on_each_pair's_order": {"agree": 33, "disagree": 0, "too_close_to_tell": 3}, "mean_difference": -0.00444, "mean_absolute_difference_as_percent_of_the_mean_size": 5.1, "mean_absolute_difference_in_changes_between_atoms_as_percent_of_their_mean_size": 6.4}, "PBEsol against HSE06": {"on_each_atom's_sign": {"agree": 7, "disagree": 0, "too_close_to_tell": 2}, "on_each_pair's_order": {"agree": 33, "disagree": 0, "too_close_to_tell": 3}, "mean_difference": -0.0111, "mean_absolute_difference_as_percent_of_the_mean_size": 11.6, "mean_absolute_difference_in_changes_between_atoms_as_percent_of_their_mean_size": 13.8}}, "PBEsol's initial-state shifts of all the In atoms, with no hole": [{"layer": "amorphous In₃GaZn₂O₈", "bonded_to": "four O", "atoms": 1, "mean_eV": 0.54}, {"layer": "amorphous In₃GaZn₂O₈", "bonded_to": "five O", "atoms": 16, "mean_eV": 0.1, "range_eV": [-0.32, 0.48]}, {"layer": "amorphous In₃GaZn₂O₈", "bonded_to": "six O", "atoms": 13, "mean_eV": -0.09, "range_eV": [-0.39, 0.13]}], "median minutes for one hole on 32 CPUs, with each functional starting from the last one's orbitals": {"PBEsol": 7.1, "r²SCAN": 5.8, "HSE06": 55.0}, "run_times": ["single points of the ground state in VASP, in PBEsol, then r²SCAN, then HSE06 (270 atoms): 5,388 s on 32 vCPUs (AMD EPYC).", "single points with a core hole in VASP, in PBEsol, then r²SCAN, then HSE06, 9 runs (270 atoms): 3,070 to 7,337 s each on 32 vCPUs (AMD EPYC, Intel Xeon)."]}